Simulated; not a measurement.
{"formula": "TaTl3Po4", "space_group": "I-43m", "property": "band gap", "method": {"name": "HSE06, without phonons or spin–orbit coupling, but for the values that name the coupling", "program": "dft", "known_error": "In our tests on 56 compounds of Tl, Pb or Bi, HSE06 without spin–orbit coupling missed the measured gap by 0.5 eV on average, and was usually too wide."}, "notes": ["The change that spin–orbit coupling makes to the gap is from HSE06 made self-consistent with it.", "The gap with the coupling is the one to compare with measurement.", "In our tests on 16 gaps under 4 eV, HSE06 with the coupling was 0.2 eV narrower than measured on average, and it can be 1 eV narrower in an ionic crystal.", "The remaining notes are on the crystal's structure and ground state.", "One compound that might be among its lowest competing phases, Ta₂₁Po₁₃ (structure by analogy, space group P6mm, with 136 atoms in its primitive cell), went uncalculated, so the energy above the hull may be too low.", "Nearly all the compounds of Po from which the hull is built are copies of like elements' compounds, so a missing competing phase is likelier than usual.", "The ground state's two gaps alone don't show whether spin–orbit coupling has inverted the bands."], "values": {"band_gap_eV": 1.55, "gap_type": "indirect", "valence_top_at": "H", "conduction_bottom_at": "N", "least_direct_gap_eV": 1.68, "least_direct_gap_at": "N", "band_gap_with_spin_orbit_eV": 0.88, "least_direct_gap_with_spin_orbit_eV": 0.99}, "structure": {"cell": {"a": 8.407}, "sites": [["Ta", "2a", 0, 0, 0], ["Tl", "6b", 0, 0.5, 0.5], ["Po", "8c", 0.185, 0.185, 0.185]], "relaxed_in": "r²SCAN+rVV10", "starting_structure": "a guess, made by putting other elements into another crystal's structure, with its cell estimated from like compounds, by learned potentials and a fit to DFT's volumes"}, "ground_state": {"method": "r²SCAN+rVV10", "program": "dft", "energy_above_hull_meV_per_atom": 41, "band_gap_eV": 1.34, "band_gap_with_spin_orbit_eV": 0.76, "magnetic_order": "none"}, "run_times": {"this_property": ["HSE06 single point (8 atoms, 4×4×4 k-mesh): 41 s on 16 vCPUs (Intel Xeon).", "HSE06+SOC single point with band energies (8 atoms, 4×4×4 k-mesh, bands at 2 k-points): 6.3 min on 32 vCPUs (Intel Xeon).", "Together these used 3.6 vCPU-hours."]}}